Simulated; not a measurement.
{"formula": "Rb2GeTe3O12", "space_group": "R-3m", "property": "Bader charges", "method": {"name": "r²SCAN, with Bader's analysis of the density", "program": "our DFT code", "known_error": "In our tests on over 100 crystals, our DFT code's and VASP's mean charges of an element differed by 0.01 e in the median, and by about 0.3 e at most, in perchlorates, where our DFT code's match a calculation with all the electrons."}, "notes": ["A Bader charge is not an oxidation state: in a salt it's usually smaller, and in an alloy it also counts how the atoms share the space.", "Our own script averages the atoms' charges, and gives any maximum of the density on a bond between two like atoms of a non-metal or metalloid to those atoms.", "The values leave out spin–orbit coupling.", "The remaining notes are on the crystal's structure and ground state.", "The gap in r²SCAN is typically 20 to 30% too narrow, by our tests."], "values": {"mean_charges_e": {"Rb": 0.91, "Ge": 2.63, "Te": 3.51, "O": -1.25}, "mean_basin_volumes_Å3": {"Rb": 26.4, "Ge": 5.9, "Te": 8.4, "O": 13.9}}, "structure": {"cell": {"a": 7.159, "c": 16.911}, "sites": [["Rb", "6c", 0, 0, 0.369], ["Ge", "3a", 0, 0, 0], ["Te", "9d", 0.5, 0, 0.5], ["O", "18h", 0.1283, 0.8717, 0.9405], ["O", "18h", 0.1313, 0.8687, 0.1947]], "relaxed_in": "r²SCAN", "starting_structure": "a guess, made by putting other elements into another crystal's structure, and relaxing or resizing it with learned potentials"}, "ground_state": {"method": "r²SCAN", "program": "our DFT code", "energy_above_hull_meV_per_atom": 0, "magnetic_order": "none"}, "run_times": {"this_property": ["Our DFT code, r²SCAN single point with Bader charges (18 atoms, 196 k-points): 55 s on 4 vCPUs (Intel Xeon)."]}}